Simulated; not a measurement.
{"series": "OH replaced by F, on GaN(10-10), with one OH on each top Ga and one H on each top N", "what_changes": "the coverage", "about": "These values are gathered from the members' own records, and the series may have further members that aren't given here. A pair of members is compared in the methods that have both. The methods disagree on it if two put it in opposite orders, each by more than any stated margin, and it's otherwise too close to tell if one is within that margin. Signs are counted likewise. A percentage is null where the mean size is within the margin. Agreement between methods doesn't show that they're right.", "quantities": [{"quantity": "the mean energy of OH(surface) + HF(g) → F(surface) + H₂O(g), in eV", "methods_and_checks": ["r²SCAN+rVV10, on the lowest structures that a search on learned potentials and DFT's relaxations found. A mean or a change counts from the starting surface. RPBE, rev-vdW-DF2 and HSE06 are single points on the r²SCAN+rVV10 structures and lattice, and of those only rev-vdW-DF2 has dispersion. The cell keeps the untreated lattice, so a modified layer can be strained. Energies have no zero-point, thermal or spin–orbit terms, and none is a barrier. These values haven't been checked against measurements."], "members": [{"member": "1.0 per nm², or 1/6 for each (1×1) cell of the unreconstructed face", "note": "The added atoms lie on the surface, and break none of its back bonds.", "r²SCAN+rVV10": -0.26, "RPBE": -0.31, "rev-vdW-DF2": -0.22, "HSE06": -0.28}, {"member": "2.0 per nm², or 1/3 for each (1×1) cell of the unreconstructed face", "note": "The added atoms lie on the surface, and break none of its back bonds.", "r²SCAN+rVV10": -0.27, "RPBE": -0.33, "rev-vdW-DF2": -0.23, "HSE06": -0.29}, {"member": "4.1 per nm², or 2/3 for each (1×1) cell of the unreconstructed face", "note": "The added atoms lie on the surface, and break none of its back bonds.", "r²SCAN+rVV10": -0.26, "RPBE": -0.33, "rev-vdW-DF2": -0.23, "HSE06": -0.28}, {"member": "6.1 per nm², or 1 for each (1×1) cell of the unreconstructed face", "note": "The added atoms lie on the surface, and break none of its back bonds.", "r²SCAN+rVV10": -0.26, "RPBE": -0.32, "rev-vdW-DF2": -0.22, "HSE06": -0.28}], "agreement": {"margin": 0.03, "all methods": {"on_each_member's_sign": {"agree": 4, "disagree": 0}, "on_each_pair's_order": {"agree": 0, "disagree": 0, "too_close_to_tell": 6}}, "RPBE against r²SCAN+rVV10": {"on_each_member's_sign": {"agree": 4, "disagree": 0}, "on_each_pair's_order": {"agree": 0, "disagree": 0, "too_close_to_tell": 6}, "mean_difference": -0.06, "mean_absolute_difference_as_percent_of_the_mean_size": 22.9, "mean_absolute_difference_in_changes_between_members_as_percent_of_their_mean_size": null}, "rev-vdW-DF2 against r²SCAN+rVV10": {"on_each_member's_sign": {"agree": 4, "disagree": 0}, "on_each_pair's_order": {"agree": 0, "disagree": 0, "too_close_to_tell": 6}, "mean_difference": 0.0375, "mean_absolute_difference_as_percent_of_the_mean_size": 14.3, "mean_absolute_difference_in_changes_between_members_as_percent_of_their_mean_size": null}, "HSE06 against r²SCAN+rVV10": {"on_each_member's_sign": {"agree": 4, "disagree": 0}, "on_each_pair's_order": {"agree": 0, "disagree": 0, "too_close_to_tell": 6}, "mean_difference": -0.02, "mean_absolute_difference_as_percent_of_the_mean_size": 7.6, "mean_absolute_difference_in_changes_between_members_as_percent_of_their_mean_size": null}}}, {"quantity": "the rise of the vacuum level over the slab's inside, in eV", "methods_and_checks": ["r²SCAN+rVV10, on the lowest structures that a search on learned potentials and DFT's relaxations found. A mean or a change counts from the starting surface. RPBE, rev-vdW-DF2 and HSE06 are single points on the r²SCAN+rVV10 structures and lattice, and of those only rev-vdW-DF2 has dispersion. The cell keeps the untreated lattice, so a modified layer can be strained. Energies have no zero-point, thermal or spin–orbit terms, and none is a barrier. These values haven't been checked against measurements."], "members": [{"member": "1.0 per nm², or 1/6 for each (1×1) cell of the unreconstructed face", "r²SCAN+rVV10": 0.22, "RPBE": 0.21, "rev-vdW-DF2": 0.22, "HSE06": 0.23}, {"member": "2.0 per nm², or 1/3 for each (1×1) cell of the unreconstructed face", "r²SCAN+rVV10": 0.47, "RPBE": 0.45, "rev-vdW-DF2": 0.45, "HSE06": 0.48}, {"member": "4.1 per nm², or 2/3 for each (1×1) cell of the unreconstructed face", "r²SCAN+rVV10": 1.02, "RPBE": 0.98, "rev-vdW-DF2": 0.99, "HSE06": 1.04}, {"member": "6.1 per nm², or 1 for each (1×1) cell of the unreconstructed face", "r²SCAN+rVV10": 1.53, "RPBE": 1.47, "rev-vdW-DF2": 1.49, "HSE06": 1.56}], "agreement": {"margin": 0.03, "all methods": {"on_each_member's_sign": {"agree": 4, "disagree": 0}, "on_each_pair's_order": {"agree": 6, "disagree": 0}}, "RPBE against r²SCAN+rVV10": {"on_each_member's_sign": {"agree": 4, "disagree": 0}, "on_each_pair's_order": {"agree": 6, "disagree": 0}, "mean_difference": -0.0325, "mean_absolute_difference_as_percent_of_the_mean_size": 4.0, "mean_absolute_difference_in_changes_between_members_as_percent_of_their_mean_size": 3.8}, "rev-vdW-DF2 against r²SCAN+rVV10": {"on_each_member's_sign": {"agree": 4, "disagree": 0}, "on_each_pair's_order": {"agree": 6, "disagree": 0}, "mean_difference": -0.0225, "mean_absolute_difference_as_percent_of_the_mean_size": 2.8, "mean_absolute_difference_in_changes_between_members_as_percent_of_their_mean_size": 2.9}, "HSE06 against r²SCAN+rVV10": {"on_each_member's_sign": {"agree": 4, "disagree": 0}, "on_each_pair's_order": {"agree": 6, "disagree": 0}, "mean_difference": 0.0175, "mean_absolute_difference_as_percent_of_the_mean_size": 2.2, "mean_absolute_difference_in_changes_between_members_as_percent_of_their_mean_size": 1.6}}}, {"quantity": "the energy to take off GaF₃(g), in eV", "methods_and_checks": ["r²SCAN+rVV10. Each value is one local removal from the lowest structure that a search found, with ligands from within 5 Å. What stays behind was only relaxed, so a value is an upper bound, and can jump by several eV between members with the atom that was within reach and how well its hole heals. All the methods share those structures, so their agreement doesn't make such a jump a trend in etching. None has been checked against a measurement. RPBE, rev-vdW-DF2 and HSE06 are single points on the r²SCAN+rVV10 structures and lattice, and of those only rev-vdW-DF2 has dispersion. The cell keeps the untreated lattice, so a modified layer can be strained. Energies have no zero-point, thermal or spin–orbit terms, and none is a barrier."], "members": [{"member": "4.1 per nm², or 2/3 for each (1×1) cell of the unreconstructed face", "note": "Bonds cut: 3 Ga–N and 2 Ga–F. It had 1 of its 3 ligands, and took 2 from other atoms.", "r²SCAN+rVV10": 6.99, "RPBE": 5.1, "rev-vdW-DF2": 6.29, "HSE06": 6.25}, {"member": "6.1 per nm², or 1 for each (1×1) cell of the unreconstructed face", "note": "Bonds cut: 3 Ga–N and 2 Ga–F. It had 1 of its 3 ligands, and took 2 from other atoms.", "r²SCAN+rVV10": 7.24, "RPBE": 5.4, "rev-vdW-DF2": 6.57, "HSE06": 6.5}], "agreement": {"margin": 0.03, "all methods": {"on_each_member's_sign": {"agree": 2, "disagree": 0}, "on_each_pair's_order": {"agree": 1, "disagree": 0}}, "RPBE against r²SCAN+rVV10": {"on_each_member's_sign": {"agree": 2, "disagree": 0}, "on_each_pair's_order": {"agree": 1, "disagree": 0}, "mean_difference": -1.87, "mean_absolute_difference_as_percent_of_the_mean_size": 26.2, "mean_absolute_difference_in_changes_between_members_as_percent_of_their_mean_size": 20.0}, "rev-vdW-DF2 against r²SCAN+rVV10": {"on_each_member's_sign": {"agree": 2, "disagree": 0}, "on_each_pair's_order": {"agree": 1, "disagree": 0}, "mean_difference": -0.685, "mean_absolute_difference_as_percent_of_the_mean_size": 9.6, "mean_absolute_difference_in_changes_between_members_as_percent_of_their_mean_size": 12.0}, "HSE06 against r²SCAN+rVV10": {"on_each_member's_sign": {"agree": 2, "disagree": 0}, "on_each_pair's_order": {"agree": 1, "disagree": 0}, "mean_difference": -0.74, "mean_absolute_difference_as_percent_of_the_mean_size": 10.4, "mean_absolute_difference_in_changes_between_members_as_percent_of_their_mean_size": 0.0}}}]}